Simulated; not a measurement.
{"formula": "Zn2PtO4", "space_group": "P4_322", "property": "infrared spectrum", "method": {"name": "r²SCAN, from the harmonic vibrations at Γ and the Born charges", "program": "dft", "known_error": "In our tests of r²SCAN on 200 measured infrared and Raman lines of 41 crystals, half of the frequencies were within 1.6% and nine in ten within 7%, soft ones worst, but no intensity was compared with a measurement."}, "notes": ["By symmetry, the optical modes are 9A1 + 10B1 + 11B2, seen in Raman spectra alone; 11A2, seen in infrared spectra alone; and 20E, seen in both Raman and infrared spectra.", "Only a few kinds of bond are examined in naming a mode's motion, so it may also stretch others.", "The lines are at their harmonic, transverse frequencies. Stability away from Γ wasn't calculated. Intensities are areas, averaged over directions and for a mole of the formula as it's written. A relative one has the largest as 100, and is null where symmetry forbids the line. Brackets give the direction of the field that is absorbed. Only the main shares of the kinetic energy are given.", "The values leave out spin–orbit coupling.", "The remaining notes are on the crystal's structure and ground state.", "The gap of an oxide of Zn, Cd, In or tetravalent Sn in r²SCAN is often half the real one."], "caution": "Some of these results are doubtful; see the notes after them.", "values": {"infrared_active_lines": 31, "strongest_line_cm-1": 553, "its_intensity_km_per_mol": 627, "total_intensity_km_per_mol": 3350, "highest_polar_longitudinal_frequency_cm-1": 656, "lines": [{"frequency_cm-1": 96, "symmetry": "B1", "relative_intensity": null, "raman_active": true, "kinetic_energy": "Pt 48%, Zn 41%"}, {"frequency_cm-1": 98, "symmetry": "A2 (∥ c)", "relative_intensity": 0, "raman_active": false, "kinetic_energy": "Pt 55%, Zn 33%"}, {"frequency_cm-1": 104, "symmetry": "A1", "relative_intensity": null, "raman_active": true, "kinetic_energy": "Zn 64%, Pt 26%"}, {"frequency_cm-1": 107, "symmetry": "B2", "relative_intensity": null, "raman_active": true, "kinetic_energy": "Pt 45%, Zn 41%"}, {"frequency_cm-1": 119, "symmetry": "E (⊥ c)", "relative_intensity": 0, "raman_active": true, "kinetic_energy": "Zn 74%, Pt 20%"}, {"frequency_cm-1": 121, "symmetry": "B1", "relative_intensity": null, "raman_active": true, "kinetic_energy": "Zn 74%, Pt 22%"}, {"frequency_cm-1": 135, "symmetry": "A2 (∥ c)", "relative_intensity": 4, "raman_active": false, "kinetic_energy": "Zn 61%, Pt 28%"}, {"frequency_cm-1": 145, "symmetry": "E (⊥ c)", "relative_intensity": 6, "raman_active": true, "kinetic_energy": "Zn 76%, Pt 17%"}, {"frequency_cm-1": 149, "symmetry": "B2", "relative_intensity": null, "raman_active": true, "kinetic_energy": "Zn 86%"}, {"frequency_cm-1": 151, "symmetry": "E (⊥ c)", "relative_intensity": 0, "raman_active": true, "kinetic_energy": "Zn 62%, Pt 28%"}, {"frequency_cm-1": 155, "symmetry": "A2 (∥ c)", "relative_intensity": 3, "raman_active": false, "kinetic_energy": "Zn 91%"}, {"frequency_cm-1": 155, "symmetry": "E (⊥ c)", "relative_intensity": 9, "raman_active": true, "kinetic_energy": "Zn 54%, Pt 40%"}, {"frequency_cm-1": 161, "symmetry": "B1", "relative_intensity": null, "raman_active": true, "kinetic_energy": "Zn 91%"}, {"frequency_cm-1": 164, "symmetry": "B2", "relative_intensity": null, "raman_active": true, "kinetic_energy": "Zn 69%, Pt 20%"}, {"frequency_cm-1": 170, "symmetry": "E (⊥ c)", "relative_intensity": 0, "raman_active": true, "kinetic_energy": "Zn 76%, Pt 19%"}, {"frequency_cm-1": 175, "symmetry": "A2 (∥ c)", "relative_intensity": 6, "raman_active": false, "kinetic_energy": "Zn 73%, Pt 15%"}, {"frequency_cm-1": 181, "symmetry": "A1", "relative_intensity": null, "raman_active": true, "kinetic_energy": "Zn 61%, Pt 37%"}, {"frequency_cm-1": 184, "symmetry": "E (⊥ c)", "relative_intensity": 2, "raman_active": true, "kinetic_energy": "Zn 67%, Pt 25%"}, {"frequency_cm-1": 205, "symmetry": "B2", "relative_intensity": null, "raman_active": true, "kinetic_energy": "Pt 70%, Zn 20%"}, {"frequency_cm-1": 218, "symmetry": "B1", "relative_intensity": null, "raman_active": true, "kinetic_energy": "Zn 79%, Pt 16%"}, {"frequency_cm-1": 219, "symmetry": "A1", "relative_intensity": null, "raman_active": true, "kinetic_energy": "Zn 71%, Pt 25%"}, {"frequency_cm-1": 231, "symmetry": "A2 (∥ c)", "relative_intensity": 0, "raman_active": false, "kinetic_energy": "Zn 76%"}, {"frequency_cm-1": 234, "symmetry": "E (⊥ c)", "relative_intensity": 8, "raman_active": true, "kinetic_energy": "Zn 52%, Pt 36%"}, {"frequency_cm-1": 247, "symmetry": "E (⊥ c)", "relative_intensity": 13, "raman_active": true, "kinetic_energy": "Zn 63%, Pt 25%"}, {"frequency_cm-1": 273, "symmetry": "B2", "relative_intensity": null, "raman_active": true, "kinetic_energy": "Zn 61%, O 27%"}, {"frequency_cm-1": 295, "symmetry": "A2 (∥ c)", "relative_intensity": 9, "raman_active": false, "kinetic_energy": "O 82%, Zn 16%", "motion": "stretches Zn–O"}, {"frequency_cm-1": 303, "symmetry": "E (⊥ c)", "relative_intensity": 9, "raman_active": true, "kinetic_energy": "O 84%", "motion": "stretches Zn–O"}, {"frequency_cm-1": 308, "symmetry": "A1", "relative_intensity": null, "raman_active": true, "kinetic_energy": "O 99%", "motion": "stretches Zn–O"}, {"frequency_cm-1": 325, "symmetry": "B2", "relative_intensity": null, "raman_active": true, "kinetic_energy": "O 65%, Pt 20%", "motion": "stretches Zn–O"}, {"frequency_cm-1": 350, "symmetry": "E (⊥ c)", "relative_intensity": 0, "raman_active": true, "kinetic_energy": "O 94%", "motion": "stretches Zn–O"}, {"frequency_cm-1": 358, "symmetry": "B1", "relative_intensity": null, "raman_active": true, "kinetic_energy": "O 93%", "motion": "stretches Zn–O"}, {"frequency_cm-1": 387, "symmetry": "E (⊥ c)", "relative_intensity": 13, "raman_active": true, "kinetic_energy": "O 92%", "motion": "stretches Zn–O"}, {"frequency_cm-1": 392, "symmetry": "A2 (∥ c)", "relative_intensity": 33, "raman_active": false, "kinetic_energy": "O 89%", "motion": "stretches Zn–O"}, {"frequency_cm-1": 409, "symmetry": "B2", "relative_intensity": null, "raman_active": true, "kinetic_energy": "O 91%", "motion": "stretches Zn–O"}, {"frequency_cm-1": 438, "symmetry": "A1", "relative_intensity": null, "raman_active": true, "kinetic_energy": "O 94%", "motion": "stretches Zn–O"}, {"frequency_cm-1": 440, "symmetry": "E (⊥ c)", "relative_intensity": 7, "raman_active": true, "kinetic_energy": "O 94%", "motion": "stretches Zn–O"}, {"frequency_cm-1": 443, "symmetry": "B1", "relative_intensity": null, "raman_active": true, "kinetic_energy": "O 95%", "motion": "stretches Zn–O"}, {"frequency_cm-1": 453, "symmetry": "E (⊥ c)", "relative_intensity": 82, "raman_active": true, "kinetic_energy": "O 91%", "motion": "stretches Zn–O"}, {"frequency_cm-1": 456, "symmetry": "B1", "relative_intensity": null, "raman_active": true, "kinetic_energy": "O 98%", "motion": "stretches Zn–O"}, {"frequency_cm-1": 457, "symmetry": "A2 (∥ c)", "relative_intensity": 10, "raman_active": false, "kinetic_energy": "O 89%", "motion": "stretches Zn–O"}, {"frequency_cm-1": 491, "symmetry": "B2", "relative_intensity": null, "raman_active": true, "kinetic_energy": "O 86%", "motion": "stretches Zn–O"}, {"frequency_cm-1": 521, "symmetry": "E (⊥ c)", "relative_intensity": 5, "raman_active": true, "kinetic_energy": "O 95%", "motion": "stretches Zn–O and Pt–O"}, {"frequency_cm-1": 524, "symmetry": "A1", "relative_intensity": null, "raman_active": true, "kinetic_energy": "O 98%", "motion": "stretches Zn–O and Pt–O"}, {"frequency_cm-1": 527, "symmetry": "B2", "relative_intensity": null, "raman_active": true, "kinetic_energy": "O 95%", "motion": "stretches Pt–O"}, {"frequency_cm-1": 531, "symmetry": "E (⊥ c)", "relative_intensity": 36, "raman_active": true, "kinetic_energy": "O 95%", "motion": "stretches Pt–O"}, {"frequency_cm-1": 542, "symmetry": "A1", "relative_intensity": null, "raman_active": true, "kinetic_energy": "O 95%", "motion": "stretches Pt–O"}, {"frequency_cm-1": 543, "symmetry": "A2 (∥ c)", "relative_intensity": 61, "raman_active": false, "kinetic_energy": "O 86%", "motion": "stretches Pt–O"}, {"frequency_cm-1": 553, "symmetry": "E (⊥ c)", "relative_intensity": 100, "raman_active": true, "kinetic_energy": "O 91%", "motion": "stretches Pt–O"}, {"frequency_cm-1": 555, "symmetry": "B1", "relative_intensity": null, "raman_active": true, "kinetic_energy": "O 88%", "motion": "stretches Pt–O"}, {"frequency_cm-1": 580, "symmetry": "A2 (∥ c)", "relative_intensity": 16, "raman_active": false, "kinetic_energy": "O 95%", "motion": "stretches Pt–O and Zn–O"}, {"frequency_cm-1": 585, "symmetry": "E (⊥ c)", "relative_intensity": 10, "raman_active": true, "kinetic_energy": "O 94%", "motion": "stretches Pt–O and Zn–O"}, {"frequency_cm-1": 590, "symmetry": "A2 (∥ c)", "relative_intensity": 30, "raman_active": false, "kinetic_energy": "O 92%", "motion": "stretches Pt–O"}, {"frequency_cm-1": 591, "symmetry": "B1", "relative_intensity": null, "raman_active": true, "kinetic_energy": "O 99%", "motion": "stretches Pt–O"}, {"frequency_cm-1": 591, "symmetry": "B2", "relative_intensity": null, "raman_active": true, "kinetic_energy": "O 98%", "motion": "stretches Pt–O and Zn–O"}, {"frequency_cm-1": 598, "symmetry": "E (⊥ c)", "relative_intensity": 52, "raman_active": true, "kinetic_energy": "O 96%", "motion": "stretches Pt–O and Zn–O"}, {"frequency_cm-1": 598, "symmetry": "B1", "relative_intensity": null, "raman_active": true, "kinetic_energy": "O 98%", "motion": "stretches Pt–O"}, {"frequency_cm-1": 602, "symmetry": "A1", "relative_intensity": null, "raman_active": true, "kinetic_energy": "O 98%", "motion": "stretches Pt–O"}, {"frequency_cm-1": 619, "symmetry": "E (⊥ c)", "relative_intensity": 9, "raman_active": true, "kinetic_energy": "O 95%", "motion": "stretches Pt–O and Zn–O"}, {"frequency_cm-1": 626, "symmetry": "B2", "relative_intensity": null, "raman_active": true, "kinetic_energy": "O 97%", "motion": "stretches Zn–O and Pt–O"}, {"frequency_cm-1": 626, "symmetry": "E (⊥ c)", "relative_intensity": 0, "raman_active": true, "kinetic_energy": "O 97%", "motion": "stretches Pt–O and Zn–O"}, {"frequency_cm-1": 644, "symmetry": "A1", "relative_intensity": null, "raman_active": true, "kinetic_energy": "O 99%", "motion": "stretches Pt–O and Zn–O"}]}, "structure": {"cell": {"a": 6.051, "c": 8.512}, "sites": [["Zn", "4a", 0, 0.2298, 0], ["Zn", "4c", 0.2529, 0.2529, 0.625], ["Pt", "4b", 0.5, 0.2449, 0], ["O", "8d", 0.0148, 0.2609, 0.2442], ["O", "8d", 0.2554, 0.4775, 0.013]], "relaxed_in": "r²SCAN", "starting_structure": "a guess, made by putting other elements into another crystal's structure, and relaxing or resizing it with learned potentials"}, "ground_state": {"method": "r²SCAN", "program": "dft", "energy_above_hull_meV_per_atom": 0, "magnetic_order": "none"}, "notes_on_the_results": {"notes": ["The second strongest line, at 453 cm⁻¹, is 82% as strong as the strongest, so a small error could make them change places.", "The Born charges, as means over directions and each element's atoms, are 2.37 for Zn, 2.65 for Pt and −1.85 for O. A line's dipole needn't follow from the mean Born charges, since their principal values run from 1.68 to 3.23 for Zn, from 1.83 to 3.67 for Pt and from −2.60 to −1.00 for O."]}, "run_times": {"this_property": ["r²SCAN DFPT Γ-point phonons, permittivity and Born charges with their ground state (28 atoms, 64 k-points, further k-points of its own for the field's response): 2.9 min on 16 vCPUs (Intel Xeon)."]}}